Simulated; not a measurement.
{"formula": "Ac3O4Br", "space_group": "Cmcm", "property": "effective masses", "method": {"name": "r²SCAN without spin–orbit coupling or phonons, as the bare bands' conductivity masses, averaged over each edge's carriers at 300 K", "program": "The DFT code and BoltzTraP2 26.3.1"}, "notes": ["A carrier's mass is the harmonic mean over directions.", "The distance to the next band is the least at one k-point, among the states within 0.1 eV of the edge.", "Spin–orbit coupling on its heavy atoms can change the masses markedly.", "The remaining notes are on the crystal's structure and ground state.", "The gap in r²SCAN is typically 20 to 30% too narrow, by our tests.", "With spin–orbit coupling a gap in r²SCAN is usually too narrow, so it needn't be nearer the real one than the gap without."], "caution": "Some of these results are doubtful; see the notes after them.", "values": {"electron_mass_mₑ": 0.38, "electron_masses_by_direction_mₑ": {"along a": 0.34, "along c": 0.36, "along b": 0.44}, "electron_density_of_states_mass_mₑ": 0.37, "effective_density_of_conduction_states_at_300_K_per_cm3": 5.7e+18, "conduction_bottom_at": "Γ", "distance_to_the_next_conduction_band_eV": 0.94, "hole_mass_mₑ": 3.1, "hole_masses_by_direction_mₑ": {"along b": 1.9, "along c": 2.7, "along a": 13}, "hole_density_of_states_mass_mₑ": 3.9, "effective_density_of_valence_states_at_300_K_per_cm3": 1.9e+20, "valence_top_at": "Γ", "distance_to_the_next_valence_band_eV": 0.0}, "structure": {"cell": {"a": 4.412, "b": 13.091, "c": 12.849}, "sites": [["Ac", "4c", 0, 0.3774, 0.25], ["Ac", "8f", 0, 0.3241, 0.6006], ["O", "4c", 0, 0.5619, 0.25], ["O", "4c", 0, 0.7954, 0.25], ["O", "8f", 0, 0.2659, 0.0903], ["Br", "4a", 0, 0, 0]], "relaxed_in": "r²SCAN", "starting_structure": "a guess, made by putting other elements into another crystal's structure, and relaxing or resizing it with learned potentials"}, "ground_state": {"method": "r²SCAN", "program": "dft", "energy_above_hull_meV_per_atom": 11, "magnetic_order": "none"}, "notes_on_the_results": {"on_the_method": {"known_error": "We have no test on bands as narrow as its holes', whose masses depend strongly on the functional, and whose real carriers often hop as small polarons, while in our tests the electrons' masses of 12 semiconductors were 8% off HSE06's."}}, "run_times": {"this_property": ["r²SCAN single point with band energies, 6 runs (16 atoms, 24 k-points): from 10 s (bands at 40 k-points) to 38 s (bands at 320 k-points) on 16 vCPUs (AMD EPYC), summing to 2.5 min.", "BoltzTraP2, band interpolation and Boltzmann transport (16 atoms, 5 bands, 442 irreducible k-points): 16 s on 4 vCPUs (AMD EPYC).", "Together these used 41 vCPU-minutes."]}}